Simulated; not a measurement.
{"series": "The size of Mg on a site of Ga in crystals with a gap, at the charge 0", "what_changes": "the host", "about": "These values are gathered from the members' own records, and the series may have further members that aren't given here. A pair of members is compared in the methods that have both. The methods disagree on it if two put it in opposite orders, each by more than any stated margin, and it's otherwise too close to tell if one is within that margin. Signs are counted likewise. A percentage is null where the mean size is within the margin. Agreement between methods doesn't show that they're right.", "quantities": [{"quantity": "the relaxation volume, in Å³", "methods_and_checks": ["Plane-wave PAW DFT, from supercells' stresses, with each method on its own lattice. Against measurements, and as a share of their mean size, HSE06 missed the volumes of 12 dopants in Si, Ge, GaAs and diamond by 20% on average, the pressure shifts of 16 levels in Si, Ge, GaAs and InP by 19%, and the traceless dipoles of 6 defects in Si and diamond by 26%, with every clear sign right. Most of those levels' shifts are largely the band's own. No other host was checked, and so no oxide or nitride."], "members": [{"member": "wurtzite GaN", "HSE06": 2.9, "DD-r²SCAN": 2.9, "r²SCAN": 2.7}, {"member": "β-Ga2O3", "HSE06": 4.1, "DD-r²SCAN": 4.1, "HSEsol": 3.8}], "agreement": {"margin": 0.7, "all methods": {"on_each_member's_sign": {"agree": 2, "disagree": 0}, "on_each_pair's_order": {"agree": 1, "disagree": 0}}, "DD-r²SCAN against HSE06": {"on_each_member's_sign": {"agree": 2, "disagree": 0}, "on_each_pair's_order": {"agree": 1, "disagree": 0}, "mean_difference": 0.0, "mean_absolute_difference_as_percent_of_the_mean_size": 0.0, "mean_absolute_difference_in_changes_between_members_as_percent_of_their_mean_size": 0.0}}}]}